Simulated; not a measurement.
{"film": "amorphous In–Ga–Zn oxide (In:Ga:Zn = 1:2:1)", "defect": "one H in an oxygen vacancy", "series": "Single H atoms in oxygen vacancies in amorphous In–Ga–Zn oxide (In:Ga:Zn = 1:2:1), from site to site", "method": "Plane-wave PAW DFT in our DFT code, at the one k-point (¼, ¼, ¼) and at the film's own fixed lattice. r²SCAN found the structures, with the middle of a smooth cutoff at 330 eV in the searches and then at 540 eV. HSE06, DD-PBE0 and HISS are single points at those structures, at 510 eV. DD-PBE0 has 1/ε∞ = 0.287 of exact exchange, by the film's calculated ε∞, and HISS is a double range-separated hybrid. An even number of electrons was relaxed without spin, and then tested for a lower magnetic state in r²SCAN, but in the hybrids only at saddles with a narrow gap. \"HSE06, relaxed\" is no single point, but has each structure converged again in HSE06. At each charge DFT relaxed starting structures about the site, and for a full shell that stayed there a learned potential proposed more. The lowest form at the site was taken, which needn't be the lowest in the cell. Where hops were searched, it then settled, step by step, into any lower minimum that it reaches with its electrons kept, either over less than 0.2 eV or, if that minimum is no hop away, by a way no higher than its lowest hop. Values are for the settled form unless they say otherwise. Only forms with the H on metal were searched, and a hydroxyl beside trapped electrons may lie lower. Further electrons count as the defect's if a metal within 4.2 Å of the H has a good share of them, so their trap may be a new bond beside it. Some starts at −1 moved metals or an O by 1 to 3 Å to make room for one, and how fast such a form arises is unknown. The learned potential followed up only the first round of those starts, and only where that gave a new or lower form. A hop moves an O or H by over 1.5 Å to another site, or changes what an H is bonded to. It keeps any trapped electrons at every minimum and saddle on its way, and in r²SCAN has a barrier back of at least 0.15 eV. Its barrier is r²SCAN's highest saddle over the start, with no zero-point energy or correction for images. Where it has several, those within 0.1 eV of that one were tested too, and some lower ones, as where its prefactor is large. Its rate adds the waiting time over any of them that lengthens the wait by a quarter or more in some method. An untested one may still be the slowest. A rate is along that one way, and counts no time in any minimum but the start. A hop's end may fall further. A single hop may be undone, so these aren't the activation energies of diffusion. Climbing-image nudged elastic bands (NEBs) ran towards the likeliest neighbouring minima. A saddle was sought at each hump, and any that converged was relaxed down both sides, until saddles, or NEBs with no hump, joined the two ends, or a few rounds had run. The lowest hops found are given, with each sort of end in turn. Rates are from harmonic transition-state theory with quantum modes and no thermal expansion, times Skodje and Truhlar's tunnelling factor for a parabolic barrier. A prefactor is one saddle's rate divided by exp(−barrier/kT), so it includes the zero-point energy, which the barrier leaves out. Every method's rate has r²SCAN's prefactor, in which any other mode within 15 cm⁻¹ of zero counts as 15. The modes are the whole cell's, at the lower cutoff. Structures and charges are r²SCAN's. In, Ga and Zn count as bonded to O within 2.65, 2.35 and 2.5 Å, and to H within 2.45, 2.2 and 2.25. A bond to O is broken or made if it passes that by 0.15 Å on both sides. Coordinates are in Å from the O, the vacant site, the H or the middle of two H.", "film's_making": "The film is modelled by 8 cubic, periodic and stoichiometric cells of 171 atoms, with no surface and no hydrogen of their own. A learned potential cooled each from a melt, at 10 K/ps from 1,900 to 700 K, at no pressure. r²SCAN relaxed the cells to zero pressure, though a cube keeps a shear stress of about 1 GPa, and aged them: it put a vacancy (neutral, and +2) or a proton at each O, or a hydride beside each metal atom, relaxed, undid that and relaxed again, and kept any form that was over 0.04 eV lower with no O–O or metal–metal bond. A wider search can still find lower ones. A sputtered or ALD film isn't made so, and its structure may differ.", "known_errors": "At 34 sites r²SCAN's search was repeated with twice the effort and another seed. Of their 50 lowest barriers, 37 stayed within 0.05 eV. The rest moved by a median of 24%, and three several-fold, mostly as the defect began in another form. At the full cutoff and with opposite finite differences, 12 hops' r²SCAN prefactors moved by 0.08 of a decade (root mean square; 20%), but the harmonic approximation itself wasn't tested. Converged again in cells eight times as large, in r²SCAN at the lower cutoff, 61 barriers moved by 0.10 eV (root mean square; 12% of their mean), and most where the defect rearranges the film widely. Nine more had saddles whose filled level lay over r²SCAN's conduction edge or within 0.3 eV of it, and at least four of those ionised. Even with their electrons kept at the defect, the nine fell by 25% on average (17% in HSE06 at those structures), and two by over 75%. At the same structures, 31 r²SCAN barriers differed in VASP by 0.05 eV (root mean square; 6%). Against the RPA at the same structures, 36 barriers of defects with H were on average 12% lower in r²SCAN, and 7 to 8% in HSE06 and DD-PBE0, while HISS's scattered by 12%. For 24 of bare vacancies, the root mean square difference was 5% in HSE06 and DD-PBE0, 10% in r²SCAN and 14% in HISS.", "lab_check": "We found no measured barrier or rate that is known to be this defect's, so these values are unchecked. Models of films' anneals and transistors' drift that were built on like calculations have missed their tests against measurements.", "cell": {"atoms": "In18 Ga36 Zn18 O99", "side_Å": 12.88, "film's_density_g/cm³": 5.66}, "site": "cell 2, site 80 (InGa2), an O that was chosen at random, apart from its cell's others", "charges": [{"charge": "+1", "start": {"vacant_O_site_in_the_perfect_film": {"its_metals_(and_how_many_O_each_has)": "Ga at 1.85 Å (4 O), Ga at 1.89 Å (5 O), In at 2.06 Å (5 O)", "Bader_charge_e": -1.3, "electron's_potential_energy_over_the_mean_at_O_eV": -0.25}, "hydrogen_is": "H on metal", "hydrogen": [{"nearest_O_Å": 2.528, "its_metals": "Ga at 1.65 Å (3 O), In at 1.84 Å (5 O)", "Bader_charge_e": -0.46}]}, "search": "67 relaxations at neighbouring places, 26 NEBs and 36 saddles", "ionising": "It can give electrons to the conduction band, as it becomes a hydroxyl. In r²SCAN the lowest such way found has its top 0.87 eV over the start. That is only an upper bound, and has no rate, since the band lies well over its true edge at this k-point. That way is lower than any hop that was found at this charge, so in r²SCAN it would probably ionise first.", "hops": [{"hop": "from H on metal to a hydroxyl", "saddles_on_the_way": 1, "H_moves_Å": [2.72], "film's_change": {"furthest_move": "O by 0.60 Å", "move_over_0.5_Å": "1 O"}, "saddle": {"its_unstable_mode_moves_most": "H", "hydrogen": [{"nearest_O_Å": 1.538, "its_metals": "In at 1.86 Å (4 O), Ga at 1.87 Å (3 O)", "Bader_charge_e": -0.14}], "atoms_within_3.5_Å_of_the_moving_H_xyz": "H 0.00 0.00 0.00; O 0.69 -1.35 -0.27; In 1.24 1.04 0.92; Ga -1.73 0.58 0.42; O -1.72 -1.11 1.33; Ga -0.76 -2.34 0.25; O -2.55 -0.01 -1.18; O 2.66 0.78 -0.61; O -1.55 2.40 -1.13; In 2.55 -1.18 -1.28; O -0.86 -0.06 -3.20; O 1.30 3.11 0.36; O -2.43 1.68 1.72", "imaginary_wavenumber_cm⁻¹": 1131}, "end": {"hydrogen_is": "a hydroxyl", "hydrogen": [{"nearest_O_Å": 0.983, "next_O_Å": 2.05, "between_those_O_Å": 3.02, "nearest_O's_metals": "Ga at 1.93 Å (4 O), In at 2.28 Å (6 O)", "Bader_charge_e": 0.58}], "trapped_electrons": {"of_the_highest_filled_level": "In with 4 O has 21% (and gains 0.63 e), Ga with 3 O has 17% (and gains 0.50 e)", "closest_of_those_metals": "In–Ga at 2.67 Å, against 3.26 in the perfect film"}}, "end_over_the_start_eV": {"r²SCAN": -0.5, "HSE06": -0.58, "DD-PBE0": -0.55, "HISS": -0.42, "HSE06, relaxed": -0.57}, "barrier_eV": {"r²SCAN": 1.06, "HSE06": 1.09, "DD-PBE0": 1.14, "HISS": 1.32, "HSE06, relaxed": 1.1}, "barrier's_range_across_methods": {"eV": 0.26, "percent_of_their_mean": 23}, "zero-point_change_eV": -0.09, "rates": {"100 °C": {"prefactor_THz": 710.0, "log10_of_the_rate_per_second": {"r²SCAN": 0.6, "HSE06": 0.1, "DD-PBE0": -0.6, "HISS": -2.9, "HSE06, relaxed": 0.0}, "range_in_decades": 3.5, "H's_rate_over_D's": 3.3}, "250 °C": {"prefactor_THz": 260.0, "log10_of_the_rate_per_second": {"r²SCAN": 4.2, "HSE06": 3.9, "DD-PBE0": 3.4, "HISS": 1.7, "HSE06, relaxed": 3.9}, "range_in_decades": 2.5, "H's_rate_over_D's": 2.1}, "400 °C": {"prefactor_THz": 170.0, "log10_of_the_rate_per_second": {"r²SCAN": 6.3, "HSE06": 6.1, "DD-PBE0": 5.7, "HISS": 4.4, "HSE06, relaxed": 6.0}, "range_in_decades": 1.9, "H's_rate_over_D's": 1.8}}}, {"hop": "from H on metal to a hydroxyl", "saddles_on_the_way": 1, "H_moves_Å": [2.64], "film's_change": {"furthest_move": "O by 0.56 Å", "move_over_0.5_Å": "1 O and 1 Ga", "bonds_broken": "1 In–O and 1 Zn–O", "bonds_made": "1 In–O"}, "saddle": {"its_unstable_mode_moves_most": "H", "hydrogen": [{"nearest_O_Å": 1.448, "next_O_Å": 2.29, "between_those_O_Å": 2.81, "nearest_O's_metals": "Ga at 1.96 Å (5 O), Ga at 1.98 Å (3 O), In at 2.32 Å (6 O)", "its_metals": "Ga at 1.67 Å (3 O)", "Bader_charge_e": 0.08}], "atoms_within_3.5_Å_of_the_moving_H_xyz": "H 0.00 0.00 0.00; O -1.30 -0.57 -0.29; Ga -0.70 -0.05 1.52; O -0.52 2.09 -0.79; In 2.12 0.13 1.30; O 0.20 -0.54 -2.48; Ga -0.72 0.98 -2.31; O 1.91 -1.94 0.58; O -0.62 -1.77 2.15; Ga 0.72 2.91 0.32; In -1.03 -2.15 -1.97; Ga 0.41 -2.90 1.00; O -1.57 1.11 2.59; Ga -3.25 -0.77 -0.28; O 2.30 2.32 1.01; Zn 2.02 0.54 -2.74", "imaginary_wavenumber_cm⁻¹": 1452}, "end": {"hydrogen_is": "a hydroxyl", "hydrogen": [{"nearest_O_Å": 1.013, "next_O_Å": 1.5, "between_those_O_Å": 2.49, "nearest_O's_metals": "Ga at 1.89 Å (5 O), Ga at 1.90 Å (3 O)", "Bader_charge_e": 0.62}], "trapped_electrons": {"of_the_highest_filled_level": "Ga with 3 O has 19% (and gains 0.60 e), In with 4 O has 17% (and gains 0.52 e)", "closest_of_those_metals": "Ga–In at 2.61 Å, against 3.26 in the perfect film"}}, "end_over_the_start_eV": {"r²SCAN": -0.16, "HSE06": -0.29, "DD-PBE0": -0.28, "HISS": -0.23, "HSE06, relaxed": -0.29}, "barrier_eV": {"r²SCAN": 1.98, "HSE06": 2.04, "DD-PBE0": 2.09, "HISS": 2.26, "HSE06, relaxed": 2.04}, "barrier's_range_across_methods": {"eV": 0.27, "percent_of_their_mean": 13}, "zero-point_change_eV": -0.08, "rates": {"100 °C": {"prefactor_THz": 950.0, "log10_of_the_rate_per_second": {"r²SCAN": -11.8, "HSE06": -12.6, "DD-PBE0": -13.3, "HISS": -15.5, "HSE06, relaxed": -12.6}, "range_in_decades": 3.7, "H's_rate_over_D's": 7.3}, "250 °C": {"prefactor_THz": 170.0, "log10_of_the_rate_per_second": {"r²SCAN": -4.9, "HSE06": -5.4, "DD-PBE0": -5.9, "HISS": -7.5, "HSE06, relaxed": -5.4}, "range_in_decades": 2.6, "H's_rate_over_D's": 2.6}, "400 °C": {"prefactor_THz": 100.0, "log10_of_the_rate_per_second": {"r²SCAN": -0.9, "HSE06": -1.3, "DD-PBE0": -1.7, "HISS": -2.9, "HSE06, relaxed": -1.3}, "range_in_decades": 2.0, "H's_rate_over_D's": 2.0}}}]}], "note_on_the_runs": "A run of rough relaxations has up to four, with the time of all and the steps of the longest.", "run_times": ["rough r²SCAN relaxations of a search, in our DFT code, 27 runs (171 atoms): 314 to 723 s each on 8 vCPUs (AMD EPYC).", "rough r²SCAN bands, with their saddles and descents, in our DFT code, 26 runs (171 atoms): 521 to 2,894 s each on 8 vCPUs (AMD EPYC).", "r²SCAN saddle search and single point, in our DFT code, 3 runs (171 atoms): 188 to 321 s each on 8 vCPUs (AMD EPYC).", "single points in HSE06, DD-PBE0, HISS, with the search for lower states, in our DFT code, 4 runs (171 atoms): 42 to 63 s each on one H200.", "HSE06 saddle search and single point, in our DFT code, 2 runs (171 atoms): 26 to 39 s each on one H200.", "r²SCAN relaxation and single point, in our DFT code, 2 runs (171 atoms): 261 to 291 s each on 8 vCPUs (AMD EPYC).", "HSE06 relaxation and single point, in our DFT code, 2 runs (171 atoms): 26 to 27 s each on one H200.", "the whole cell's rough r²SCAN force constants, by finite differences, in our DFT code, 3 runs (171 atoms): 168 to 215 s each on one H200."]}